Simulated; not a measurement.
{"formula": "AgIn2Te3At", "space_group": "Cm", "property": "band gap", "method": {"name": "HSE06, without phonons or spin–orbit coupling, but for the values that name the coupling", "program": "dft", "known_error": "We have no test against measurement on compounds of Po or At, and in our tests on 56 of Tl, Pb or Bi, HSE06 without spin–orbit coupling missed the measured gap by 0.5 eV on average, and was usually too wide."}, "notes": ["The change that spin–orbit coupling makes to the gap is from HSE06 made self-consistent with it.", "In our tests on 16 gaps under 4 eV, HSE06 with the coupling was 0.2 eV narrower than measured on average, and it can be 1 eV narrower in an ionic crystal.", "The remaining notes are on the crystal's structure and ground state.", "Nearly all the compounds of At from which the hull is built are copies of like elements' compounds, so a missing competing phase is likelier than usual.", "Spin–orbit coupling, left out unless a result names it, is strong in At. In our r²SCAN tests it raised four astatides' formation energies by 0.2 eV per At atom, lowered KAtF₄'s by as much, and narrowed the astatides' gaps by up to 0.9 eV."], "values": {"band_gap_eV": 1.1, "gap_type": "direct", "valence_top_at": "Γ", "conduction_bottom_at": "Γ", "least_direct_gap_eV": 1.1, "band_gap_with_spin_orbit_eV": 0.87, "least_direct_gap_with_spin_orbit_eV": 0.87}, "structure": {"cell": {"a": 14.756, "b": 4.445, "c": 7.917, "beta": 100.05}, "sites": [["Ag", "2a", 0, 0, 0], ["In", "2a", 0.2569, 0, 0.7133], ["In", "2a", 0.5013, 0, 0.4762], ["Te", "2a", 0.4479, 0, 0.7986], ["Te", "2a", 0.6956, 0, 0.4993], ["Te", "2a", 0.9251, 0, 0.2906], ["At", "2a", 0.203, 0, 0.0417]], "relaxed_in": "r²SCAN+rVV10", "starting_structure": "a guess, made by putting other elements into another crystal's structure, with its cell estimated from like compounds, by learned potentials and a fit to DFT's volumes"}, "ground_state": {"method": "r²SCAN+rVV10", "program": "dft", "energy_above_hull_meV_per_atom": 17, "band_gap_eV": 0.67, "band_gap_with_spin_orbit_eV": 0.51, "magnetic_order": "none"}, "notes_on_the_results": {"notes": ["The coupling changes the ground state's gap by at most a third, and on average narrows its direct gaps by under a third of the least one, so the bands are taken not to be inverted by it."]}, "run_times": {"this_property": ["HSE06 single point with band energies, 3 runs (7 atoms): from 24 s (16 k-points, bands at 2 k-points) to 87 s (72 k-points, bands at 2 k-points) on 16 vCPUs (Intel Xeon), summing to 2.8 min.", "HSE06 single point, 3 runs (7 atoms): from 17 s (16 k-points) to 56 s (72 k-points) on 16 vCPUs (Intel Xeon), summing to 1.7 min.", "HSE06+SOC single point with band energies (7 atoms, 36 k-points, bands at 1 k-point): 6.6 min on 32 vCPUs (Intel Xeon).", "Together these used 4.7 vCPU-hours."]}}